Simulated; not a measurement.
{"property": "how strain changes a point defect's energies", "host": "monoclinic HfO2", "formula": "HfO2", "defect": "Ca on a site of Hf paired with S on a site of O", "symbol": "Ca_Hf–S_O", "method": "Plane-wave PAW DFT, in a supercell of 144 sites with one k-point away from Γ, Gaussian smearing of 0.01 eV and no symmetry, at 0 K and without vibrations, dispersion or spin–orbit coupling. Each charge starts from its own lowest site, structure and spin, which a search of many sites, rebonded shapes and random moves had found in r²SCAN and HSE06, without strain and with an older build. HSE06 relaxed the atoms to 0.005 eV/Å without strain, and to 0.01 at each strain of the series. DD-r²SCAN and r²SCAN each moved the atoms again, without strain. Each method has its own lattice and elastic constants, and its cutoff's middle is 510 eV in HSE06, 570 eV in DD-r²SCAN and 570 eV in r²SCAN. DD-r²SCAN is a dielectric-dependent global hybrid on r²SCAN, whose 22.0% of exact exchange is the inverse of r²SCAN's optical permittivity. Each relaxed cell was searched for lower electronic states. A strained one starts from the unstrained structure and magnetic order, so another form may come lower under strain. Dipoles come from the stress less the perfect supercell's, averaged over the defect's own symmetry. Charged formation energies have Kumagai and Oba's correction, with r²SCAN's static permittivity and its slope in the strain. Their dipoles take the band edge's own slope, in place of the program's estimated offset.", "known_error": "Against measurements, and as a share of their mean size, HSE06 missed the volumes of 12 dopants in Si, Ge, GaAs and diamond by 20% on average, the pressure shifts of 16 levels in Si, Ge, GaAs and InP by 19%, and the traceless dipoles of 6 defects in Si and diamond by 26%, with every clear sign right. Most of those levels' shifts are largely the band's own. No other host was checked, and so no oxide or nitride.", "definitions": "Strain and stress are positive in tension. The conventional cell's a lies along x and its b in the plane of x and y, and tensors are listed as xx, yy, zz, yz, xz and xy. The elastic dipole is minus the formation energy's slope in the strain, with the atoms' chemical potentials fixed. The relaxation volume is that energy's slope in the pressure, where 1 Å³ is 6.24 meV/GPa. It's the crystal's change of volume at a fixed number of sites. An atom's listed neighbours are only its nearest, and may leave out bonds that are over about a tenth longer. A charged defect's values depend on where its electrons go, and have the Fermi level tied to the valence band's top unless they name the conduction band. Where a strain splits either edge, dipoles and slopes take its mean, while the series takes the highest valence state and the lowest conduction one. Under biaxial strain the crystal is a film on the named plane with a free face, and under uniaxial stress a bar along the named direction with free sides, both by linear elasticity. The values hold only for the printed form and its copies under the host's symmetry. Any form on an unlike site or along an unlike bond wasn't strained, though it can lie close in energy and have slopes of the other sign.", "notes": ["By the search it can also take the charge +4 and +6, at which it wasn't strained."], "host_crystal": {"space_group": "P2_1/c", "a_b_c_Å": {"HSE06": [5.127, 5.174, 5.302], "DD-r²SCAN": [5.102, 5.164, 5.274], "r²SCAN": [5.113, 5.182, 5.295]}, "β_in_HSE06_degrees": 99.6, "volume_per_atom_Å3": {"HSE06": 11.56, "DD-r²SCAN": 11.42, "r²SCAN": 11.53}, "bulk_modulus_GPa": {"HSE06": 209, "DD-r²SCAN": 202, "r²SCAN": 195}, "elastic_constants_in_HSE06_GPa": {"C11": 358, "C12": 180, "C13": 107, "C15": 45, "C22": 421, "C23": 174, "C25": -9, "C33": 305, "C35": 2, "C44": 97, "C46": -11, "C55": 101, "C66": 141}, "band_gap_eV": {"HSE06": 5.72, "DD-r²SCAN": 6.59, "r²SCAN": 4.59}, "gap_under_pressure_meV_per_GPa": {"HSE06": 0.4, "DD-r²SCAN": 7.8, "r²SCAN": 5.4}, "dipole_to_add_per_unit_charge_for_the_conduction_band_in_HSE06_eV": [0.9, 1.7, -2.1, 0.0, -2.7, 0.0]}, "states": [{"charge": 2, "net_spin_μB": 0, "structure_in_HSE06": {"point_group_within_0.1_Å": "1", "in_words": "One Ca has 6 O at 2.12 to 2.32 Å and 1 S at 2.81 Å, and lies 0.27 Å from a site of Hf, which in the perfect crystal has 7 neighbours at a mean 2.15 Å. One S lies between the sites, with 2 O at 1.62 to 1.63 Å. A site of O, which in the perfect crystal has 3 neighbours at a mean 2.08 Å, is empty, with 1 Ca at 2.15 Å and 2 Hf at 2.29 to 2.36 Å from its middle. The host's other largest moves are O by 0.35 Å and O by 0.30 Å.", "nearest_atoms_Å": ["Ca -1.10 0.44 -0.47", "S 0.28 -1.77 0.56", "O 0.36 -1.23 -0.98", "O 0.10 -0.36 1.34", "O -1.71 1.88 -1.92", "O -2.11 1.92 0.85", "O -2.06 -0.84 -2.09", "Hf 2.12 3.05 -0.92", "O -2.55 -0.92 0.72", "Hf 1.77 0.72 1.96", "O 1.14 2.00 -2.44"]}, "Bader_charges_and_volumes_in_HSE06": "Ca +1.59 e and 11.3 Å³; S +1.16 e and 11.1 Å³; the perfect host's Hf +2.77 e and 9.8 Å³; the perfect host's O -1.39 e and 12.5 Å³", "elastic_dipole_eV": {"HSE06": [23.9, 25.7, 16.5, -0.5, 1.1, 5.2], "DD-r²SCAN": [24.3, 26.7, 16.0, -0.7, 1.2, 5.2], "r²SCAN": [24.1, 25.8, 15.7, -0.6, 1.1, 4.9]}, "relaxation_volume_Å3": {"HSE06": 15.7, "DD-r²SCAN": 15.7, "r²SCAN": 16.1}, "relaxation_volume_with_the_Fermi_level_at_the_conduction_band_Å3": {"HSE06": 15.8, "DD-r²SCAN": 18.2, "r²SCAN": 17.9}, "slopes_of_the_formation_energy": {"meV_per_%_of_biaxial_strain": {"(0 0 1)": {"HSE06": -341, "DD-r²SCAN": -354, "r²SCAN": -346}}, "meV_per_%_of_strain_under_uniaxial_stress": {"[1 0 0]": {"HSE06": -114, "DD-r²SCAN": -118, "r²SCAN": -120}}}}, {"charge": 0, "net_spin_μB": 0, "structure_in_HSE06": {"point_group_within_0.1_Å": "1", "in_words": "One Ca has 6 O at 2.15 to 2.39 Å and 1 S at 2.66 Å, and lies 0.27 Å from a site of Hf, which in the perfect crystal has 7 neighbours at a mean 2.15 Å. One S lies between the sites, with 1 O at 1.68 Å. A site of O, which in the perfect crystal has 3 neighbours at a mean 2.08 Å, is empty, with 2 Hf at 2.25 to 2.29 Å and 1 Ca at 2.31 Å from its middle. The host's other largest moves are O by 0.31 Å and O by 0.30 Å.", "nearest_atoms_Å": ["Ca -0.76 -0.90 -1.10", "S 0.66 0.95 0.20", "O 0.64 0.81 -1.47", "O -1.43 -2.30 -2.58", "O 1.20 -1.84 -0.64", "O -1.87 -2.33 0.22", "Hf 1.99 -1.20 1.10", "Hf -1.29 1.62 1.64", "O -1.79 0.43 -2.73", "O -2.28 0.51 0.09", "O -0.27 0.66 3.21"]}, "Bader_charges_and_volumes_in_HSE06": "Ca +1.57 e and 10.6 Å³; S -0.10 e and 17.1 Å³", "elastic_dipole_eV": {"HSE06": [29.7, 17.0, 14.4, 2.4, 0.3, -3.5], "DD-r²SCAN": [31.9, 17.8, 16.7, 2.8, -0.2, -3.5], "r²SCAN": [30.7, 17.4, 15.9, 2.5, 0.0, -3.3]}, "relaxation_volume_Å3": {"HSE06": 16.0, "DD-r²SCAN": 18.4, "r²SCAN": 18.2}, "slopes_of_the_formation_energy": {"meV_per_%_of_biaxial_strain": {"(0 0 1)": {"HSE06": -333, "DD-r²SCAN": -338, "r²SCAN": -329}}, "meV_per_%_of_strain_under_uniaxial_stress": {"[1 0 0]": {"HSE06": -211, "DD-r²SCAN": -237, "r²SCAN": -225}}}}, {"charge": -2, "net_spin_μB": 0, "structure_in_HSE06": {"point_group_within_0.1_Å": "1", "in_words": "One Ca has 6 O at 2.20 to 2.44 Å and 1 S at 2.70 Å, and lies on a site of Hf, which in the perfect crystal has 7 neighbours at a mean 2.15 Å. One S has 2 Hf at 2.38 to 2.40 Å, 4 O at 2.65 to 2.89 Å, 1 Ca at 2.70 Å and 1 Hf at 2.84 Å, and lies 0.92 Å from a site of O, which in the perfect crystal has 3 neighbours at a mean 2.08 Å. The host's other largest moves are O by 0.51 Å and O by 0.37 Å.", "nearest_atoms_Å": ["Ca -0.21 -0.14 -1.33", "S 0.22 0.16 1.31", "O 0.99 1.57 -2.03", "O 1.73 -1.15 -0.96", "O -0.94 -1.63 -2.84", "O -1.44 -1.75 -0.10", "Hf -0.84 2.29 1.38", "O -1.43 1.05 -3.03", "Hf 2.46 -0.61 0.88", "O -1.92 1.21 -0.23", "O 1.27 -2.26 1.50", "O -0.13 1.77 3.50", "Hf -1.04 -0.01 3.85", "O -1.78 -1.54 2.52"]}, "Bader_charges_and_volumes_in_HSE06": "Ca +1.57 e and 10.7 Å³; S -1.21 e and 20.9 Å³", "elastic_dipole_eV": {"HSE06": [25.5, 28.1, 3.5, 1.6, 3.3, -6.4], "DD-r²SCAN": [27.0, 28.2, 5.5, 1.6, 3.4, -6.6], "r²SCAN": [25.7, 27.3, 5.2, 1.5, 3.3, -6.3]}, "relaxation_volume_Å3": {"HSE06": 11.4, "DD-r²SCAN": 11.8, "r²SCAN": 11.8}, "relaxation_volume_with_the_Fermi_level_at_the_conduction_band_Å3": {"HSE06": 11.2, "DD-r²SCAN": 9.3, "r²SCAN": 10.1}, "slopes_of_the_formation_energy": {"meV_per_%_of_biaxial_strain": {"(0 0 1)": {"HSE06": -493, "DD-r²SCAN": -489, "r²SCAN": -471}}, "meV_per_%_of_strain_under_uniaxial_stress": {"[1 0 0]": {"HSE06": -126, "DD-r²SCAN": -134, "r²SCAN": -128}}}}], "levels": [{"transition": "(+2/0)", "notes": ["These charges' lowest forms are different centres, on unlike sites, along unlike axes or with their parts exchanged. So this level and its shifts hold only if the defect can move from one to the other."], "above_the_valence_band_eV": {"HSE06": 1.95, "DD-r²SCAN": 2.31, "r²SCAN": 1.14}, "growth_of_its_distance_from_the_valence_band_meV_per_GPa": {"HSE06": 1, "DD-r²SCAN": 9, "r²SCAN": 7}, "growth_of_its_distance_from_the_conduction_band_meV_per_GPa": {"HSE06": 0, "DD-r²SCAN": -1, "r²SCAN": -1}}, {"transition": "(0/-2)", "above_the_valence_band_eV": {"HSE06": 2.75, "DD-r²SCAN": 3.1, "r²SCAN": 1.89}, "growth_of_its_distance_from_the_valence_band_meV_per_GPa": {"HSE06": -14, "DD-r²SCAN": -21, "r²SCAN": -20}, "growth_of_its_distance_from_the_conduction_band_meV_per_GPa": {"HSE06": 15, "DD-r²SCAN": 29, "r²SCAN": 25}}], "agreement_of_the_methods": "Each of the defect's volumes and slopes has 3 methods. Of the 14 that aren't close to zero, they agree on every sign, and their range is a median 8% of the largest size. They agree on the order of the charges' volumes.", "series_in_HSE06": {"hydrostatic_pressure": {"volume_change_%": [-1.5, 0.0, 1.5], "pressure_GPa": [3.05, 0.0, -3.16], "band_gap_eV": [5.732, 5.718, 5.723], "charge_+2": {"change_in_formation_energy_meV": [297, 0, -319], "the_same_at_the_conduction_band_meV": [324, 0, -310], "mean_distance_from_Ca_to_its_6_nearest_O_Å": [2.246, 2.256, 2.266], "mean_distance_from_S_to_its_2_nearest_O_Å": [1.627, 1.627, 1.626]}, "charge_0": {"change_in_formation_energy_meV": [326, 0, -302], "mean_distance_from_Ca_to_its_6_nearest_O_Å": [2.247, 2.262, 2.279], "mean_distance_from_S_to_its_1_nearest_O_Å": [1.674, 1.677, 1.679]}, "charge_-2": {"change_in_formation_energy_meV": [228, 0, -218], "mean_distance_from_Ca_to_its_6_nearest_O_Å": [2.296, 2.313, 2.331], "mean_distance_from_S_to_its_2_nearest_Hf_Å": [2.386, 2.391, 2.396]}, "(+2/0)_between_different_centres_above_the_valence_band_eV": [1.961, 1.946, 1.955], "(0/-2)_above_the_valence_band_eV": [2.705, 2.755, 2.796]}, "biaxial_strain_on_(0 0 1)": {"strain_%": [-2.0, -1.0, 0.0, 1.0, 2.0], "stress_GPa": [-8.91, -4.41, 0.0, 4.24, 8.28], "volume_change_per_unit_strain": 1.08, "band_gap_eV": [5.882, 5.782, 5.718, 5.67, 5.63], "rise_of_the_valence_top_beyond_its_mean_slope_meV": [-37, -8, 0, -7, -28], "charge_+2": {"change_in_formation_energy_meV": [604, 321, 0, -350, -725], "the_same_at_the_conduction_band_meV": [932, 448, 0, -446, -902], "mean_distance_from_Ca_to_its_6_nearest_O_Å": [2.244, 2.249, 2.256, 2.264, 2.274], "mean_distance_from_S_to_its_2_nearest_O_Å": [1.626, 1.627, 1.627, 1.626, 1.625]}, "charge_0": {"change_in_formation_energy_meV": [647, 329, 0, -336, -677], "mean_distance_from_Ca_to_its_6_nearest_O_Å": [2.235, 2.248, 2.262, 2.278, 2.294], "mean_distance_from_S_to_its_1_nearest_O_Å": [1.668, 1.673, 1.677, 1.679, 1.681]}, "charge_-2": {"change_in_formation_energy_meV": [1080, 511, 0, -478, -926], "mean_distance_from_Ca_to_its_6_nearest_O_Å": [2.283, 2.298, 2.313, 2.328, 2.345], "mean_distance_from_S_to_its_2_nearest_Hf_Å": [2.364, 2.377, 2.391, 2.406, 2.422]}, "(+2/0)_between_different_centres_above_the_valence_band_eV": [1.967, 1.95, 1.946, 1.952, 1.97], "(0/-2)_above_the_valence_band_eV": [2.971, 2.846, 2.755, 2.684, 2.63]}, "uniaxial_stress_along_[1 0 0]": {"strain_%": [-1.0, 0.0, 1.0], "stress_GPa": [-2.48, 0.0, 2.59], "volume_change_per_unit_strain": 0.49, "band_gap_eV": [5.737, 5.718, 5.7], "charge_+2": {"change_in_formation_energy_meV": [112, 0, -120], "the_same_at_the_conduction_band_meV": [149, 0, -156], "mean_distance_from_Ca_to_its_6_nearest_O_Å": [2.254, 2.256, 2.258], "mean_distance_from_S_to_its_2_nearest_O_Å": [1.625, 1.627, 1.628]}, "charge_0": {"change_in_formation_energy_meV": [214, 0, -209], "mean_distance_from_Ca_to_its_6_nearest_O_Å": [2.256, 2.262, 2.269], "mean_distance_from_S_to_its_1_nearest_O_Å": [1.675, 1.677, 1.679]}, "charge_-2": {"change_in_formation_energy_meV": [122, 0, -133], "mean_distance_from_Ca_to_its_6_nearest_O_Å": [2.307, 2.313, 2.319], "mean_distance_from_S_to_its_2_nearest_Hf_Å": [2.389, 2.391, 2.395]}, "(+2/0)_between_different_centres_above_the_valence_band_eV": [1.997, 1.946, 1.901], "(0/-2)_above_the_valence_band_eV": [2.708, 2.755, 2.793]}}, "run_times": ["HSE06 relaxation and search for lower states of the perfect supercell, in the DFT code (144 atoms): 42 s on one H200.", "HSE06 relaxation and search for lower states, in the DFT code, 3 runs (144 atoms): 42 to 51 s each on one H100.", "HSE06 relaxations and searches for lower states under strain of the perfect supercell, in the DFT code, 2 runs (144 atoms): 76 to 92 s each on one H200.", "HSE06 relaxations and searches for lower states under strain of the perfect supercell, in the DFT code (144 atoms): 138 s on one H100.", "HSE06 relaxations and searches for lower states under strain, in the DFT code, 3 runs (144 atoms): 290 to 313 s each on one H100.", "DD-r²SCAN relaxation and search for lower states of the perfect supercell, in the DFT code (144 atoms): 56 s on one H200.", "DD-r²SCAN relaxation and search for lower states, in the DFT code, 3 runs (144 atoms): 60 to 63 s each on one H100.", "r²SCAN relaxation and search for lower states of the perfect supercell, in the DFT code (144 atoms): 178 s on 16 vCPUs (AMD EPYC).", "r²SCAN relaxation and search for lower states, in the DFT code, 3 runs (144 atoms): 216 to 263 s each on 16 vCPUs (Intel Xeon 6975P-C)."]}